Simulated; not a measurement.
{"title": "P dissolved in Ni₃Al, between its sites and at its vacancies", "series": ["Light impurities in Ni₃Al, at Al vacancies", "Light impurities in Ni₃Al, at Ni vacancies", "Light impurities in Ni₃Al, between the sites", "P in intermetallic compounds, at vacancies", "P in intermetallic compounds, between the sites"], "method": "Plane-wave PAW DFT in VASP 6.6.1, in a neutral periodic cell of the ideal crystal, of fixed size, with no spin–orbit coupling. The supercells have no spin, though PBEsol tested the guest's main structures for a moment. The learned potentials PET-MAD-S 1.6 and PET-OMat-S 1.0 proposed structures and shaped the optimiser's steps, and give none of the values. r²SCAN relaxed them with quicker settings: a coarse 2×2×2 k-mesh, a smearing of 0.2 eV, a cutoff of 400 eV, and softer PAW datasets, some with fewer semicore shells. Those also gave the guest's force constants, by central differences with the host held still. Its final energies are single points at 500 eV, with the recommended or harder datasets, on a 6×6×6 mesh in the coarse mesh's density (Harris's energy), extrapolated from a smearing of 0.1 eV to none. For those each structure was given any symmetry that it had within 0.1 Å, and stretched to those datasets' lattice, which was relaxed at 800 eV. r²SCAN+rVV10, PBEsol and RPBE gave single points at those structures on the coarse mesh, stretched to each one's own lattice (for r²SCAN+rVV10 only to first order, by the pressure), and take r²SCAN's correction for the mesh and its force constants. Each relaxed its own gases and elements.", "search": "Each potential relaxed the guest from starts all over the crystal and within 2.8 Å of each vacancy, and shook the lowest forms. Forms with a neighbour of another element in the vacancy, and the guest at that neighbour's site, were also sought. r²SCAN screened the unlike low ones by single points, and relaxed the likeliest. A lower form can be missed, and the guest meets no other defect or guest. Twenty random cases were searched again, harder and from another seed but with the same potentials. They gave no lower interstitial, and one trap that was 0.04 eV lower. ", "definitions": "A solution energy is that of putting one guest atom in the crystal, in the lowest form found, and is positive where that costs energy. It's static unless it has the zero-point energies, of the guest and the gas alone. At a vacancy the guest may take the empty site or lie beside it, and the removed atom joins its own pure element (face-centred cubic Al; face-centred cubic Ni), so those energies are lower in a crystal that is poor in that element, and the sites are not for one equilibrium. A binding energy is that gained when an interstitial guest meets a vacancy that is already there. A solubility is the guests per host atom in equilibrium with 1 bar of each named gas, for an ideal gas and guests that don't meet. Above about −2 it only says how far the guest's activity must fall for the solution to be dilute, and any compound that the guest forms with the host would cap it. Values at a temperature count the guest's own harmonic vibrations and its equivalent places, but not the host's vibrations, expansion, melting or changes of phase, which can be worth a decade or two. A relaxation volume is the defect's swelling of the crystal at a fixed shape: the rise in the cell's pressure times its volume, over the bulk modulus for an even scaling of the perfect crystal. A free crystal's can differ much where the crystal is anisotropic or its atoms shift under pressure, and a small one even in sign. The strain energy is roughly what the even swelling would release, and hasn't been taken off.", "known_errors": "We found no sound measurement for this sort of guest and host, so these values are unchecked. In tests, a still finer mesh moved solution and binding energies by up to 0.07 eV (6%) in eight cases, harder datasets at 600 eV by up to 0.04 eV (1%) in six, and a self-consistent density moved five solution energies by up to 0.03 eV (1%). Seventeen metals' vacancies were within 3% of a second program's. The fine mesh's own correction can be 0.6 eV (20 to 60%), so the other methods, which borrow it, aren't wholly independent. The cell's size wasn't tested. Relaxation volumes come from the coarse mesh, and were up to 12% off for five interstitials, and probably about 20% for copper's vacancy, though one doubtful test gave 50%.", "doubts": ["With spin, r²SCAN makes this crystal ferromagnetic. These runs leave that out."], "host": {"name": "Ni₃Al", "structure": "Cu₃Au type", "space_group": "Pm-3m (221)", "r²SCAN lattice constants, Å": [3.523, 3.523, 3.523], "r²SCAN bulk modulus, under a uniform stretch with no relaxation, GPa": 203, "supercell": "108 sites, about 11 Å or more from their images", "formation energy, eV per atom": {"r²SCAN": -0.42, "r²SCAN+rVV10": -0.41, "PBEsol": -0.45, "RPBE": -0.42}, "r²SCAN mean Bader charges, e": {"Ni": -0.68, "Al": 2.03}}, "forms": {"as an interstitial": {"solution energy, eV": {"from P₂ gas": {"static": {"r²SCAN": -0.54, "r²SCAN+rVV10": -0.65, "PBEsol": -1.03, "RPBE": -0.43}, "with zero-point energies": {"r²SCAN": -0.47, "r²SCAN+rVV10": -0.58, "PBEsol": -0.97, "RPBE": -0.36}}, "from PH₃, leaving H₂": {"static": {"r²SCAN": 0.44, "r²SCAN+rVV10": 0.33, "PBEsol": 0.04, "RPBE": 0.37}, "with zero-point energies": {"r²SCAN": 0.29, "r²SCAN+rVV10": 0.18, "PBEsol": -0.11, "RPBE": 0.24}}}, "agreement": "r²SCAN, r²SCAN+rVV10, PBEsol and RPBE put the static solution energy from P₂ gas from -1.03 to -0.43 eV, a spread of 111% of r²SCAN's value.", "log₁₀ of the solubility in this form": {"under P₂": {"100 °C": {"r²SCAN": 0.9, "r²SCAN+rVV10": 2.4, "PBEsol": 7.6, "RPBE": -0.6}, "400 °C": {"r²SCAN": -2.1, "r²SCAN+rVV10": -1.2, "PBEsol": 1.6, "RPBE": -2.9}, "800 °C": {"r²SCAN": -3.4, "r²SCAN+rVV10": -2.9, "PBEsol": -1.1, "RPBE": -3.9}}, "under PH₃ and H₂": {"100 °C": {"r²SCAN": -5.4, "r²SCAN+rVV10": -4.0, "PBEsol": -0.1, "RPBE": -4.7}, "400 °C": {"r²SCAN": -3.1, "r²SCAN+rVV10": -2.3, "PBEsol": -0.2, "RPBE": -2.8}, "800 °C": {"r²SCAN": -2.0, "r²SCAN+rVV10": -1.4, "PBEsol": -0.1, "RPBE": -1.7}}}, "r²SCAN's lowest form": {"form": "The guest lies 1.76 Å from the nearest site, which is one of Ni.", "guest's nearest atoms' distances, Å": {"Ni": [2.02, 2.02, 2.02, 2.02, 2.02, 2.02]}, "guest's Bader charge, e": -0.11, "guest's Bader volume, Å³": 10.7, "quanta of the guest's vibrations, meV": [60, 60, 60], "relaxation volume, Å³": 19.4, "strain energy of the fixed cell, eV": 0.2, "atoms around the guest (x y z from it, Å)": "Ni 0.00 0.00 -2.02; Ni 0.00 -2.02 0.00; Ni -2.02 0.00 0.00; Ni 2.02 0.00 0.00; Ni 0.00 2.02 0.00; Ni 0.00 0.00 2.02; Al -1.81 -1.81 -1.81; Al 1.81 -1.81 -1.81; Al -1.81 1.81 -1.81; Al 1.81 1.81 -1.81; Al -1.81 -1.81 1.81; Al 1.81 -1.81 1.81; Al -1.81 1.81 1.81; Al 1.81 1.81 1.81"}}, "at the Al vacancy": {"lone vacancy's formation energy, eV": {"r²SCAN": 3.87, "r²SCAN+rVV10": 3.95, "PBEsol": 4.01, "RPBE": 3.52}, "solution energy, with the making of the vacancy, eV": {"from P₂ gas": {"static": {"r²SCAN": -0.43, "r²SCAN+rVV10": -0.67, "PBEsol": -0.92, "RPBE": -0.06}, "with zero-point energies": {"r²SCAN": -0.43, "r²SCAN+rVV10": -0.67, "PBEsol": -0.92, "RPBE": -0.06}}, "from PH₃, leaving H₂": {"static": {"r²SCAN": 0.54, "r²SCAN+rVV10": 0.31, "PBEsol": 0.15, "RPBE": 0.75}, "with zero-point energies": {"r²SCAN": 0.33, "r²SCAN+rVV10": 0.1, "PBEsol": -0.06, "RPBE": 0.55}}}, "binding energy, eV": {"static": {"r²SCAN": 3.76, "r²SCAN+rVV10": 3.97, "PBEsol": 3.9, "RPBE": 3.15}, "with zero-point energies": {"r²SCAN": 3.82, "r²SCAN+rVV10": 4.03, "PBEsol": 3.97, "RPBE": 3.21}}, "agreement": "r²SCAN, r²SCAN+rVV10, PBEsol and RPBE put the static binding energy from 3.15 to 3.97 eV, a spread of 22% of r²SCAN's value.", "log₁₀ of the vacancies per host atom that would trap half of the guests": {"100 °C": {"r²SCAN": -53.0, "r²SCAN+rVV10": -55.9, "PBEsol": -55.0, "RPBE": -44.9}, "400 °C": {"r²SCAN": -30.3, "r²SCAN+rVV10": -31.9, "PBEsol": -31.4, "RPBE": -25.8}, "800 °C": {"r²SCAN": -19.8, "r²SCAN+rVV10": -20.8, "PBEsol": -20.5, "RPBE": -16.9}}, "in r²SCAN": {"form": "The guest is on a site of Al, 0.0 Å from its centre.", "guest's nearest atoms' distances, Å": {"Ni": [2.45, 2.45, 2.45, 2.45, 2.45, 2.45, 2.45, 2.45, 2.45, 2.45, 2.45, 2.45]}, "guest's Bader charge, e": -0.29, "guest's Bader volume, Å³": 12.8, "quanta of the guest's vibrations, meV": [19, 19, 19], "relaxation volume, Å³": -2.6, "strain energy of the fixed cell, eV": 0.0, "atoms around the guest (x y z from it, Å)": "Ni 1.73 1.73 0.00; Ni -1.73 1.73 0.00; Ni 1.73 -1.73 0.00; Ni -1.73 -1.73 0.00; Ni 1.73 0.00 1.73; Ni -1.73 0.00 1.73; Ni 0.00 1.73 1.73; Ni 0.00 -1.73 1.73; Ni 1.73 0.00 -1.73; Ni -1.73 0.00 -1.73; Ni 0.00 1.73 -1.73; Ni 0.00 -1.73 -1.73"}}, "at the Ni vacancy": {"lone vacancy's formation energy, eV": {"r²SCAN": 1.69, "r²SCAN+rVV10": 1.77, "PBEsol": 1.75, "RPBE": 1.5}, "solution energy, with the making of the vacancy, eV": {"from P₂ gas": {"static": {"r²SCAN": -2.05, "r²SCAN+rVV10": -2.26, "PBEsol": -2.4, "RPBE": -1.56}, "with zero-point energies": {"r²SCAN": -2.03, "r²SCAN+rVV10": -2.24, "PBEsol": -2.38, "RPBE": -1.54}}, "from PH₃, leaving H₂": {"static": {"r²SCAN": -1.07, "r²SCAN+rVV10": -1.28, "PBEsol": -1.33, "RPBE": -0.76}, "with zero-point energies": {"r²SCAN": -1.27, "r²SCAN+rVV10": -1.48, "PBEsol": -1.51, "RPBE": -0.94}}}, "binding energy, eV": {"static": {"r²SCAN": 3.21, "r²SCAN+rVV10": 3.38, "PBEsol": 3.11, "RPBE": 2.63}, "with zero-point energies": {"r²SCAN": 3.25, "r²SCAN+rVV10": 3.43, "PBEsol": 3.15, "RPBE": 2.68}}, "agreement": "r²SCAN, r²SCAN+rVV10, PBEsol and RPBE put the static binding energy from 2.63 to 3.38 eV, a spread of 23% of r²SCAN's value.", "log₁₀ of the vacancies per host atom that would trap half of the guests": {"100 °C": {"r²SCAN": -44.9, "r²SCAN+rVV10": -47.3, "PBEsol": -43.6, "RPBE": -37.2}, "400 °C": {"r²SCAN": -25.5, "r²SCAN+rVV10": -26.9, "PBEsol": -24.8, "RPBE": -21.2}, "800 °C": {"r²SCAN": -16.6, "r²SCAN+rVV10": -17.4, "PBEsol": -16.1, "RPBE": -13.9}}, "in r²SCAN": {"form": "The guest is on a site of Ni, 0.0 Å from its centre.", "guest's nearest atoms' distances, Å": {"Ni": [2.39, 2.39, 2.39, 2.39, 2.39, 2.39, 2.39, 2.39], "Al": [2.65, 2.65, 2.65, 2.65]}, "guest's Bader charge, e": -0.82, "guest's Bader volume, Å³": 14.5, "quanta of the guest's vibrations, meV": [27, 32, 32], "relaxation volume, Å³": 0.5, "strain energy of the fixed cell, eV": 0.0, "atoms around the guest (x y z from it, Å)": "Ni 0.00 -1.74 1.64; Ni -1.74 0.00 1.64; Ni 1.74 0.00 1.64; Ni 0.00 1.74 1.64; Ni 0.00 -1.74 -1.64; Ni -1.74 0.00 -1.64; Ni 1.74 0.00 -1.64; Ni 0.00 1.74 -1.64; Al -1.88 -1.88 0.00; Al 1.88 -1.88 0.00; Al -1.88 1.88 0.00; Al 1.88 1.88 0.00; Ni 0.00 0.00 3.47; Ni 0.00 0.00 -3.47"}}}, "run_times": ["a perfect crystal, relaxed in r²SCAN in VASP, 4 runs (1 to 4 atoms): 50 to 210 s each on 32 vCPUs (AMD EPYC, Intel Xeon).", "a perfect crystal, relaxed in PBEsol in VASP, 3 runs (1 to 4 atoms): 27 to 46 s each on 32 vCPUs (AMD EPYC, Intel Xeon).", "a perfect crystal, relaxed in RPBE in VASP, 3 runs (1 to 4 atoms): 27 to 111 s each on 32 vCPUs (AMD EPYC, Intel Xeon).", "a perfect crystal, relaxed in r²SCAN+rVV10 in VASP, 3 runs (1 to 4 atoms): 52 to 128 s each on 32 vCPUs (AMD EPYC, Intel Xeon).", "a reference gas, relaxed in r²SCAN in VASP, with its vibrations, 3 runs (2 to 4 atoms): 186 to 377 s each on 16 vCPUs (AMD EPYC).", "a reference gas, relaxed in PBEsol in VASP, with its vibrations, 3 runs (2 to 4 atoms): 65 to 195 s each on 16 vCPUs (AMD EPYC, Intel Xeon).", "a reference gas, relaxed in RPBE in VASP, with its vibrations, 3 runs (2 to 4 atoms): 90 to 153 s each on 16 vCPUs (AMD EPYC).", "a reference gas, relaxed in r²SCAN+rVV10 in VASP, with its vibrations, 3 runs (2 to 4 atoms): 446 to 859 s each on 16 vCPUs (AMD EPYC).", "single points in r²SCAN and r²SCAN+rVV10 in VASP, with Bader charges by critic2, and r²SCAN's levels on the fine mesh, 8 runs (107 to 109 atoms): 1,655 to 4,603 s each on 32 vCPUs (AMD EPYC, Intel Xeon).", "a PBEsol single point in VASP, on the coarse mesh, 8 runs (107 to 109 atoms): 459 to 780 s each on 16 vCPUs (AMD EPYC, Intel Xeon).", "a RPBE single point in VASP, on the coarse mesh, 8 runs (107 to 109 atoms): 549 to 937 s each on 16 vCPUs (AMD EPYC, Intel Xeon).", "a search for forms and paths with the learned potential PET-MAD-S 1.6, which only proposes structures (109 atoms): 942 s on 8 vCPUs (Intel Xeon).", "a search for forms and paths with the learned potential PET-OMat-S 1.0, which only proposes structures (109 atoms): 526 s on 8 vCPUs (AMD EPYC).", "the choice of the next runs, with any further paths from the learned potential PET-MAD-S 1.6, 6 runs: 2 to 47 s each on 4 vCPUs (AMD EPYC, Intel Xeon).", "a r²SCAN single point in VASP, to screen a proposed structure, 25 runs (107 to 109 atoms): 744 to 1,695 s each on 16 vCPUs (AMD EPYC, Intel Xeon).", "a r²SCAN relaxation in VASP, with the guest's force constants, 3 runs (108 to 109 atoms): 1,460 to 2,073 s each on 32 vCPUs (AMD EPYC).", "a r²SCAN search for a saddle in VASP, with the guest's force constants and a descent to its ends, 2 runs (109 atoms): 7,795 to 8,541 s each on 32 vCPUs (AMD EPYC, Intel Xeon).", "PBEsol single points in VASP, with and without spin, 4 runs (108 to 109 atoms): 1,595 to 2,415 s each on 16 vCPUs (AMD EPYC, Intel Xeon).", "a search for single sites' forms with the learned potential PET-MAD-S 1.6, which only proposes structures, 2 runs (107 atoms): 252 to 267 s each on 4 vCPUs (AMD EPYC).", "a search for single sites' forms with the learned potential PET-OMat-S 1.0, which only proposes structures, 2 runs (107 atoms): 87 to 129 s each on 4 vCPUs (AMD EPYC).", "a r²SCAN relaxation in VASP, 3 runs (107 atoms): 808 to 8,146 s each on 32 vCPUs (AMD EPYC, Intel Xeon).", "a search for the guest's forms at a vacancy with the learned potential PET-MAD-S 1.6, which only proposes structures, 4 runs (108 atoms): 206 to 250 s each on 8 vCPUs (AMD EPYC).", "a search for the guest's forms at a vacancy with the learned potential PET-OMat-S 1.0, which only proposes structures, 2 runs (108 atoms): 94 to 103 s each on 8 vCPUs (AMD EPYC)."]}